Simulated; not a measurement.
{"series": "Pairs of an interstitial N with a defect on a site of N in wurtzite GaN, at the charge 0", "what_changes": "the partner", "about": "These values are gathered from the members' own records, and the series may have further members that aren't given here. A pair of members is compared in the methods that have both. The methods disagree on it if two put it in opposite orders, each by more than any stated margin, and it's otherwise too close to tell if one is within that margin. Signs are counted likewise. A percentage is null where the mean size is within the margin. Agreement between methods doesn't show that they're right.", "quantities": [{"quantity": "the relaxation volume, in Å³", "methods_and_checks": ["Plane-wave PAW DFT, from supercells' stresses, with each method on its own lattice. Against measurements, and as a share of their mean size, HSE06 missed the volumes of 12 dopants in Si, Ge, GaAs and diamond by 20% on average, the pressure shifts of 16 levels in Si, Ge, GaAs and InP by 19%, and the traceless dipoles of 6 defects in Si and diamond by 26%, with every clear sign right. Most of those levels' shifts are largely the band's own. No other host was checked, and so no oxide or nitride."], "members": [{"member": "O on a site of N", "HSE06": 10.4, "DD-r²SCAN": 10.2, "r²SCAN": 10.5}, {"member": "P on a site of N", "note": "At the charge 0 the two parts aren't bonded to each other, but lie on opposite sides of one Ga. At the charge -1 the two parts aren't bonded to each other, but lie on opposite sides of one Ga.", "HSE06": 26.3, "DD-r²SCAN": 25.9, "r²SCAN": 26.3}, {"member": "S on a site of N", "note": "At the charge +1 the two parts aren't bonded to each other, but lie on opposite sides of one Ga. At the charge 0 the two parts aren't bonded to each other, but lie on opposite sides of one Ga.", "HSE06": 24.6, "DD-r²SCAN": 24.2, "r²SCAN": 24.7}], "agreement": {"margin": 0.7, "all methods": {"on_each_member's_sign": {"agree": 3, "disagree": 0}, "on_each_pair's_order": {"agree": 3, "disagree": 0}}, "DD-r²SCAN against HSE06": {"on_each_member's_sign": {"agree": 3, "disagree": 0}, "on_each_pair's_order": {"agree": 3, "disagree": 0}, "mean_difference": -0.333, "mean_absolute_difference_as_percent_of_the_mean_size": 1.6, "mean_absolute_difference_in_changes_between_members_as_percent_of_their_mean_size": 1.3}, "r²SCAN against HSE06": {"on_each_member's_sign": {"agree": 3, "disagree": 0}, "on_each_pair's_order": {"agree": 3, "disagree": 0}, "mean_difference": 0.0667, "mean_absolute_difference_as_percent_of_the_mean_size": 0.3, "mean_absolute_difference_in_changes_between_members_as_percent_of_their_mean_size": 0.6}}}]}